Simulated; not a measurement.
{"series": "Paramagnetic pairs with Ti on a site of Hf in hafnon, HfSiO₄, at the charge -2", "what_changes": "its partner (a small v is a vacancy)", "about": "These values are gathered from the members' own records, and the series may have further members that aren't given here. A pair of members is compared in the methods that have both. The methods disagree on it if two put it in opposite orders, each by more than any stated margin, and it's otherwise too close to tell if one is within that margin. Signs are counted likewise. A percentage is null where the mean size is within the margin. Agreement between methods doesn't show that they're right.", "quantities": [{"quantity": "the principal hyperfine coupling of ¹⁷⁷Hf, for the shell and along the axis where it's largest in HSE06, in MHz", "methods_and_checks": ["These are calculated by DFT in VASP, in HSE06, a dielectric-dependent PBE0, r²SCAN and PBEsol, all at HSE06's static structure, with no spin–orbit coupling. Even in the hybrids, a small isotropic part can be off by tens of per cent or more for that reason, as each record's tests on radicals show. Each cell has one k-point. For the same spin density a coupling goes as 1/S. Against measured couplings, HSE06's median error in size was 7% for nuclei other than transition-metal guests' own, which passed our check, and 39% for those, which missed it: d³ and d⁵ ions were too small, and the d⁷ and d⁸ ions of Co, Ni and Cu too large."], "members": [{"member": "P_Si, S = 1/2", "note": "the PAW file's error in its metal's a is large", "HSE06": 5.97, "DD-PBE0": 5.91, "r²SCAN": 6.22, "PBEsol": 7.97}, {"member": "v_O, S = 1", "note": "the PAW file's error in its metal's a is large", "HSE06": 10.1, "DD-PBE0": 9.76, "r²SCAN": 12.0}]}, {"quantity": "the principal hyperfine coupling of ¹⁷O, for the shell and along the axis where it's largest in HSE06, in MHz", "methods_and_checks": ["These are calculated by DFT in VASP, in HSE06, a dielectric-dependent PBE0, r²SCAN and PBEsol, all at HSE06's static structure, with no spin–orbit coupling. Even in the hybrids, a small isotropic part can be off by tens of per cent or more for that reason, as each record's tests on radicals show. Each cell has one k-point. For the same spin density a coupling goes as 1/S. Against measured couplings, HSE06's median error in size was 7% for nuclei other than transition-metal guests' own, which passed our check, and 39% for those, which missed it: d³ and d⁵ ions were too small, and the d⁷ and d⁸ ions of Co, Ni and Cu too large."], "members": [{"member": "P_Si, S = 1/2", "note": "the PAW file's error in its metal's a is large", "HSE06": -14.9, "DD-PBE0": -14.8, "r²SCAN": -18.3, "PBEsol": -19.1}, {"member": "v_O, S = 1", "note": "the PAW file's error in its metal's a is large", "HSE06": -5.84, "DD-PBE0": -5.86, "r²SCAN": -6.39, "PBEsol": -5.93}], "agreement": {"margin": 1.0, "all methods": {"on_each_member's_sign": {"agree": 2, "disagree": 0}, "on_each_pair's_order": {"agree": 1, "disagree": 0}}, "DD-PBE0 against HSE06": {"on_each_member's_sign": {"agree": 2, "disagree": 0}, "on_each_pair's_order": {"agree": 1, "disagree": 0}, "mean_difference": 0.04, "mean_absolute_difference_as_percent_of_the_mean_size": 0.6, "mean_absolute_difference_in_changes_between_members_as_percent_of_their_mean_size": 1.3}, "r²SCAN against HSE06": {"on_each_member's_sign": {"agree": 2, "disagree": 0}, "on_each_pair's_order": {"agree": 1, "disagree": 0}, "mean_difference": -1.98, "mean_absolute_difference_as_percent_of_the_mean_size": 19.0, "mean_absolute_difference_in_changes_between_members_as_percent_of_their_mean_size": 31.5}, "PBEsol against HSE06": {"on_each_member's_sign": {"agree": 2, "disagree": 0}, "on_each_pair's_order": {"agree": 1, "disagree": 0}, "mean_difference": -2.15, "mean_absolute_difference_as_percent_of_the_mean_size": 20.7, "mean_absolute_difference_in_changes_between_members_as_percent_of_their_mean_size": 45.4}}}, {"quantity": "the principal hyperfine coupling of ²⁹Si, for the shell and along the axis where it's largest in HSE06, in MHz", "methods_and_checks": ["These are calculated by DFT in VASP, in HSE06, a dielectric-dependent PBE0, r²SCAN and PBEsol, all at HSE06's static structure, with no spin–orbit coupling. Even in the hybrids, a small isotropic part can be off by tens of per cent or more for that reason, as each record's tests on radicals show. Each cell has one k-point. For the same spin density a coupling goes as 1/S. Against measured couplings, HSE06's median error in size was 7% for nuclei other than transition-metal guests' own, which passed our check, and 39% for those, which missed it: d³ and d⁵ ions were too small, and the d⁷ and d⁸ ions of Co, Ni and Cu too large."], "members": [{"member": "P_Si, S = 1/2", "note": "the PAW file's error in its metal's a is large", "HSE06": -7.42, "DD-PBE0": -7.28, "r²SCAN": -9.28, "PBEsol": -11.2}, {"member": "v_O, S = 1", "note": "the PAW file's error in its metal's a is large", "HSE06": 48.4, "DD-PBE0": 48.6, "r²SCAN": 50.3, "PBEsol": 35.9}], "agreement": {"margin": 1.0, "all methods": {"on_each_member's_sign": {"agree": 2, "disagree": 0}, "on_each_pair's_order": {"agree": 1, "disagree": 0}}, "DD-PBE0 against HSE06": {"on_each_member's_sign": {"agree": 2, "disagree": 0}, "on_each_pair's_order": {"agree": 1, "disagree": 0}, "mean_difference": 0.17, "mean_absolute_difference_as_percent_of_the_mean_size": 0.6, "mean_absolute_difference_in_changes_between_members_as_percent_of_their_mean_size": 0.1}, "r²SCAN against HSE06": {"on_each_member's_sign": {"agree": 2, "disagree": 0}, "on_each_pair's_order": {"agree": 1, "disagree": 0}, "mean_difference": 0.02, "mean_absolute_difference_as_percent_of_the_mean_size": 6.7, "mean_absolute_difference_in_changes_between_members_as_percent_of_their_mean_size": 6.7}, "PBEsol against HSE06": {"on_each_member's_sign": {"agree": 2, "disagree": 0}, "on_each_pair's_order": {"agree": 1, "disagree": 0}, "mean_difference": -8.14, "mean_absolute_difference_as_percent_of_the_mean_size": 29.2, "mean_absolute_difference_in_changes_between_members_as_percent_of_their_mean_size": 15.6}}}]}